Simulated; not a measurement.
{"series": "The 180° wall on (110), a twin that exchanges a and b, by the operation (b,a,−c), moving so that each oxygen stays within its own tetrahedron of cations, in crystals of the fluorite family on their own lattices", "what_changes": "the crystal", "about": "These values are gathered from the members' own records, and the series may have further members that aren't given here. A pair of members is compared in the methods that have both. The methods disagree on it if two put it in opposite orders, each by more than any stated margin, and it's otherwise too close to tell if one is within that margin. Signs are counted likewise. A percentage is null where the mean size is within the margin. Agreement between methods doesn't show that they're right.", "quantities": [{"quantity": "the wall's energy, in mJ/m²", "methods_and_checks": ["Plane-wave PAW DFT at 0 K in the DFT code. r²SCAN+rVV10, r²SCAN and PBEsol each have their own structures, and the LDA and HSE06 are single points on the first's, scaled to their own lattices. No directly measured wall energy was found to check these against."], "members": [{"member": "HfO₂", "r²SCAN+rVV10": 565.8, "r²SCAN": 536.4, "PBEsol": 520.8, "LDA": 563.0, "HSE06": 512.4}, {"member": "Hf₀.₅Zr₀.₅O₂ (ordered, in planes that alternate along c)", "r²SCAN+rVV10": 520.3, "r²SCAN": 494.8, "PBEsol": 484.4, "LDA": 521.0, "HSE06": 477.7}, {"member": "Hf₀.₇₅Zr₀.₂₅O₂ (ordered, with one Zr in each 12-atom cell)", "r²SCAN+rVV10": 545.8, "r²SCAN": 518.1, "PBEsol": 505.7, "LDA": 544.3, "HSE06": 499.8}, {"member": "ZrO₂", "r²SCAN+rVV10": 497.6, "r²SCAN": 473.4, "PBEsol": 466.6, "LDA": 498.4, "HSE06": 459.8}], "agreement": {"margin": 2.0, "all methods": {"on_each_member's_sign": {"agree": 4, "disagree": 0}, "on_each_pair's_order": {"agree": 6, "disagree": 0}}, "r²SCAN against r²SCAN+rVV10": {"on_each_member's_sign": {"agree": 4, "disagree": 0}, "on_each_pair's_order": {"agree": 6, "disagree": 0}, "mean_difference": -26.7, "mean_absolute_difference_as_percent_of_the_mean_size": 5.0, "mean_absolute_difference_in_changes_between_members_as_percent_of_their_mean_size": 7.7}, "PBEsol against r²SCAN+rVV10": {"on_each_member's_sign": {"agree": 4, "disagree": 0}, "on_each_pair's_order": {"agree": 6, "disagree": 0}, "mean_difference": -38.0, "mean_absolute_difference_as_percent_of_the_mean_size": 7.1, "mean_absolute_difference_in_changes_between_members_as_percent_of_their_mean_size": 20.1}, "LDA against r²SCAN+rVV10": {"on_each_member's_sign": {"agree": 4, "disagree": 0}, "on_each_pair's_order": {"agree": 6, "disagree": 0}, "mean_difference": -0.7, "mean_absolute_difference_as_percent_of_the_mean_size": 0.3, "mean_absolute_difference_in_changes_between_members_as_percent_of_their_mean_size": 5.6}, "HSE06 against r²SCAN+rVV10": {"on_each_member's_sign": {"agree": 4, "disagree": 0}, "on_each_pair's_order": {"agree": 6, "disagree": 0}, "mean_difference": -44.9, "mean_absolute_difference_as_percent_of_the_mean_size": 8.4, "mean_absolute_difference_in_changes_between_members_as_percent_of_their_mean_size": 21.8}}}, {"quantity": "the barrier to one step of the whole wall, in mJ/m²", "methods_and_checks": ["Plane-wave PAW DFT at 0 K in the DFT code. r²SCAN+rVV10, r²SCAN and PBEsol each have their own structures, and the LDA and HSE06 are single points on the first's, scaled to their own lattices. These barriers are for a periodic cell, and none has been checked against a measurement. In AlN eight defects' effects on one changed by 100% of their mean size, on average, in a cell of twice the area."], "members": [{"member": "HfO₂", "r²SCAN+rVV10": 112.3, "r²SCAN": 113.0, "PBEsol": 110.1, "LDA": 107.5, "HSE06": 103.9}, {"member": "Hf₀.₅Zr₀.₅O₂ (ordered, in planes that alternate along c)", "r²SCAN+rVV10": 106.7, "r²SCAN": 111.1, "PBEsol": 99.5, "LDA": 92.1, "HSE06": 95.5}, {"member": "Hf₀.₇₅Zr₀.₂₅O₂ (ordered, with one Zr in each 12-atom cell)", "r²SCAN+rVV10": 86.3, "r²SCAN": 105.1, "PBEsol": 85.0, "LDA": 72.6, "HSE06": 88.3}, {"member": "ZrO₂", "r²SCAN+rVV10": 37.8, "r²SCAN": 48.0, "PBEsol": 38.2, "LDA": 17.8, "HSE06": 46.0}], "agreement": {"margin": 2.0, "all methods": {"on_each_member's_sign": {"agree": 4, "disagree": 0}, "on_each_pair's_order": {"agree": 5, "disagree": 0, "too_close_to_tell": 1}}, "r²SCAN against r²SCAN+rVV10": {"on_each_member's_sign": {"agree": 4, "disagree": 0}, "on_each_pair's_order": {"agree": 5, "disagree": 0, "too_close_to_tell": 1}, "mean_difference": 8.52, "mean_absolute_difference_as_percent_of_the_mean_size": 9.9, "mean_absolute_difference_in_changes_between_members_as_percent_of_their_mean_size": 24.6}, "PBEsol against r²SCAN+rVV10": {"on_each_member's_sign": {"agree": 4, "disagree": 0}, "on_each_pair's_order": {"agree": 6, "disagree": 0}, "mean_difference": -2.57, "mean_absolute_difference_as_percent_of_the_mean_size": 3.2, "mean_absolute_difference_in_changes_between_members_as_percent_of_their_mean_size": 9.7}, "LDA against r²SCAN+rVV10": {"on_each_member's_sign": {"agree": 4, "disagree": 0}, "on_each_pair's_order": {"agree": 6, "disagree": 0}, "mean_difference": -13.3, "mean_absolute_difference_as_percent_of_the_mean_size": 15.5, "mean_absolute_difference_in_changes_between_members_as_percent_of_their_mean_size": 19.1}, "HSE06 against r²SCAN+rVV10": {"on_each_member's_sign": {"agree": 4, "disagree": 0}, "on_each_pair's_order": {"agree": 6, "disagree": 0}, "mean_difference": -2.35, "mean_absolute_difference_as_percent_of_the_mean_size": 8.7, "mean_absolute_difference_in_changes_between_members_as_percent_of_their_mean_size": 28.1}}}]}